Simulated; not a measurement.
{"formula": "BaAg2F8", "space_group": "I-4", "property": "orbital make-up of the electronic states", "method": {"name": "r²SCAN, with Löwdin's projections of the states", "program": "our DFT code", "known_error": "In our tests on 61 crystals, our DFT code and VASP agreed within 0.05 eV on a centre and 1 point on a share nine times in ten, but another choice of orbitals often changes a share by 10 to 60% of itself, and typically moves a centre by 0.1 eV, or by 0.3 for an early metal's d and 0.7 for a metal's p."}, "notes": ["Our DFT code projects the states on free atoms' orbitals, made orthogonal by Löwdin's method, and our own script averages over energy, so counts and shares are approximate.", "A shell's centre is the mean energy of the middle 80% of its filled states, over all its element's atoms, and its marks are the means around their 10% and 90% points. Its count includes its share of the bonds, so a formally empty shell has one too.", "What a shell has below the lowest energy that is counted, as in the 2s bands of N, O and F, is left out, so its count can be short.", "Energies are from the valence-band top, and states are counted down to −12 eV, or −17 for Ba 5p. A shell may have gaps between its marks, so its centre is a mean and needn't be a level. Weight in a distant band can pull a mark far out, and the centre too.", "The shares of the highest filled and the lowest empty state are means over any states that are degenerate with them. Those within 0.3 eV can differ, since a flatter band nearby can outweigh that state.", "The rest of the states lies in shells that aren't named, such as most elements' outer s, or in no orbital, as between the atoms. Most metals' empty p shells aren't projected on, so their neighbours' counts and shares take in part of that weight.", "The empty d shell of Ba is projected on for the shares, and not for the counts.", "The d shell of Ba is wide enough to take in part of the neighbours' states, so its weight in the filled states can be too high.", "These states are calculated without spin–orbit coupling, which would split Ba 5p.", "The remaining notes are on the crystal's structure and ground state.", "In our tests on oxides and fluorides of Cu or Ag that is beyond divalent, the gap in r²SCAN was typically 45 to 65% narrower than HSE06's, which may itself be too wide."], "values": {"filled_shells": {"Ag 4d": {"electrons_per_atom": 8.9, "centre_eV": -2.76, "lower_mark_eV": -5.0, "upper_mark_eV": -0.2}, "Ba 5p": {"electrons_per_atom": 6.0, "centre_eV": -8.62, "lower_mark_eV": -8.8, "upper_mark_eV": -7.2}, "F 2p": {"electrons_per_atom": 5.6, "centre_eV": -1.75, "lower_mark_eV": -4.3, "upper_mark_eV": -0.2}}, "shares_within_0.3_eV_of_the_valence_band_top_percent": {"F 2p": 67, "Ag 4d": 31, "the rest": 2}, "shares_within_0.3_eV_of_the_conduction_band_bottom_percent": {"F 2p": 53, "Ag 4d": 43, "Ba 5d": 1, "the rest": 3}, "shares_of_the_highest_filled_state_percent": {"F 2p": 69, "Ag 4d": 29, "the rest": 2}, "shares_of_the_lowest_empty_state_percent": {"F 2p": 51, "Ag 4d": 44, "Ba 5d": 1, "the rest": 3}}, "structure": {"cell": {"a": 9.769, "c": 7.175}, "sites": [["Ag", "8g", 0.1607, 0.2166, 0.6182], ["Ba", "2a", 0, 0, 0], ["Ba", "2c", 0, 0.5, 0.25], ["F", "8g", 0.0213, 0.827, 0.7011], ["F", "8g", 0.041, 0.7822, 0.2878], ["F", "8g", 0.105, 0.6065, 0.9562], ["F", "8g", 0.1577, 0.2482, 0.025]], "relaxed_in": "r²SCAN", "starting_structure": "a guess, made by putting other elements into another crystal's structure, and relaxing or resizing it with learned potentials"}, "ground_state": {"method": "r²SCAN", "program": "our DFT code", "energy_above_hull_meV_per_atom": 0, "magnetic_order": "none"}, "notes_on_the_results": {"notes": ["The highest energy at which Ba 5p holds most of the states is −8.42 eV, and the next band begins 2.95 eV above that."]}, "run_times": {"this_property": ["Our DFT code, r²SCAN single point with density of states, 2 runs (22 atoms, 5×5×5 k-mesh, 10×10×10 k-mesh for the density of states): 64 to 99 s each on 16 vCPUs (AMD EPYC).", "Of these, the runs added for the analysis of the shells (methods run: r²SCAN) used 26 vCPU-minutes.", "Of these, the runs added for the analysis of the band edges (methods run: r²SCAN) used 17 vCPU-minutes.", "A calculation may also rest on runs that weren't added for it."]}}